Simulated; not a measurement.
{"material": "P6₃/mmc MoS₂(0001) on P6₃mc PbI₂(0001) [4H polytype]", "family": "junctions of semiconductors and insulators", "design": {"substrate": "PbI2", "film": "MoS2", "fit": 1}, "method": "One abrupt interface between two stoichiometric slabs in vacuum, at 0 K, with the film strained to the substrate. Indices are on the axes of each space group's standard setting. Each crystal was relaxed beforehand in r²SCAN+rVV10 in VASP. The learned potential PET-MAD ranked its faces and endings, and with D3 chose the arrangement, and but for magnetic metals and some other magnets set the film's thinning and inner displacements and each slab's far face, which DFT holds as they are. r²SCAN+rVV10 in our DFT code (PAW, 480 eV, dipole correction) relaxed up to 6 Å on each side of the interface, and the same atoms of each slab alone, for up to three pairs of endings. The values are those of the pair with the highest work of separation less the cost of its two cuts, which is the potential's less what the bare slabs gain in DFT. Band edges are those of the unstrained bulk crystals in HSE06, plus any spin–orbit shift, lined up by the atoms' potentials in each slab's middle, and followed to the interface along any field there. The spin–orbit shifts of PbI₂ are HSE06's own, on that build. They're how far the whole zone's edges move, against the mean potential, when the coupling is turned on. The spin–orbit shifts of MoS₂ are from r²SCAN in VASP.", "check_against_measurements": {"summary": "The valence offsets were compared with published measurements on 103 pairs, whatever face was measured, and the conduction offsets on 40, many of them derived from measured gaps. They were 0.91 and 0.93 eV off (root mean square). Half of the valence offsets were within 0.38 eV, but 19 missed by over 1 eV, and the worst by 3.9 eV. Sorted afterwards, those with a face that is said to be made neutral by a partly filled plane, or with a warning of a field, did no better than predicting no change, and those with a gap of over 6 eV were about 1.2 eV off. The work and the dipole are unchecked. About a fifth of the library was added after this comparison: most of its magnets, ordered alloys and semimetals, every crystal of over 24 atoms, and those with Pr, Nd or a noble gas.", "properties": {"valence offset": {"bar": "missed, with a mean error in a change of 0.92 eV, against a bar of 0.35 and 1.76 for predicting no change", "least_change_taken_as_resolved": "0.95 eV"}, "conduction offset": {"bar": "missed, with a mean error in a change of 0.70 eV, against a bar of 0.35 and 1.42 for predicting no change", "least_change_taken_as_resolved": "0.95 eV"}}}, "warnings": ["Nothing tests how far the two crystals would react in time, or whether this interface could be grown. Other faces, endings or oxygen contents can give very different values."], "caution": "Some of these results are doubtful; see the notes after them.", "substrate": {"formula": "PbI2", "space_group": "P6_3mc", "lattice_lengths_A": [4.57, 4.57, 14.122], "face": "(0001)", "cells_in_the_ending": 1, "outer_planes_before_relaxing": "I, Pb at 1.9 Å", "on_the_relaxed_bare_face": "each element's outermost atom lies at a depth of 0.0 Å for I and 1.9 Å for Pb", "hse06_gap_eV": 2.05, "r2scan_rvv10_gap_without_spin_orbit_coupling_eV": 2.59, "spin_orbit_coupling_included": true, "bare_ionisation_energy_eV": 6.44, "bare_electron_affinity_eV": 4.39}, "film": {"formula": "MoS2", "space_group": "P6_3/mmc", "lattice_lengths_A": [3.175, 3.175, 12.402], "face": "(0001)", "cells_in_the_ending": 1, "outer_planes_before_relaxing": "S, Mo at 1.6 Å", "on_the_relaxed_bare_face": "each element's outermost atom lies at a depth of 0.0 Å for S and 1.6 Å for Mo", "note": "The lattice lengths are the unstrained crystal's, and the bare levels the strained film's.", "hse06_gap_eV": 1.45, "r2scan_rvv10_gap_without_spin_orbit_coupling_eV": 1.01, "spin_orbit_coupling_included": true, "bare_ionisation_energy_eV": 5.52, "bare_electron_affinity_eV": 4.08}, "fit": "9 cells of MoS₂(0001) on 4 of PbI₂(0001), with [2-1-10] along [11-20], in 72.3 Å² and 156 atoms; the film is strained by −4.0% and −4.0% in the plane and +2.5% along its normal", "values": {"valence_offset_eV": 1.0, "conduction_offset_eV": 0.39, "work_of_separation_J_per_m2": 0.23, "shortest_distance_across_A": 3.58, "interface_dipole_eV": 0.07, "alignment": "staggered (type II), with the lower conduction edge in PbI₂ and the higher valence edge in MoS₂"}, "standard_errors": {}, "definitions": {"valence_offset_eV": "The film's valence edge less the substrate's.", "conduction_offset_eV": "The film's conduction edge less the substrate's.", "work_of_separation_J_per_m2": "The energy to part the interface into two relaxed slabs, with the film still strained.", "shortest_distance_across_A": "The shortest distance between an atom of the substrate and one of the film.", "interface_dipole_eV": "How far joining raises the film's levels against the substrate's, from where a common vacuum level puts them."}, "search": ["the learned potential PET-MAD, with D3's dispersion, relaxed 32 placings, and has a work of separation of 0.24 J/m² for this one", "PbI₂ ends, before relaxing and in one cell of its face, in I, Pb at 1.9 Å", "MoS₂ ends, before relaxing and in one cell of its face, in S, Mo at 1.6 Å", "this PbI₂ is the 4H polytype, with four planes of anions to a repeat"], "other_endings": [], "bonding": "shortest distance across 3.58 Å (S–I, the film's atom first); contacts within 1.17 times their covalent radii and 0.7 Å of both atoms' shortest: none", "structure": {"cell_A": [[9.139, 0.0, 0.0], [-4.57, 7.915, 0.0], [0.0, 0.0, 64.0]], "symbols": "I Pb I I Pb I I Pb I I Pb I I Pb I I Pb I I Pb I I Pb I I Pb I I Pb I I Pb I I Pb I I Pb I I Pb I I Pb I I Pb I S Mo S S Mo S S Mo S S Mo S S Mo S S Mo S S Mo S S Mo S S Mo S S Mo S S Mo S S Mo S S Mo S S Mo S S Mo S S Mo S S Mo S S Mo S S Mo S S Mo S S Mo S S Mo S S Mo S S Mo S S Mo S S Mo S S Mo S S Mo S S Mo S S Mo S S Mo S S Mo S S Mo S S Mo S S Mo S S Mo S", "substrate_atoms": 48, "positions_from_the_learned_potential_A": [[-0.0, 2.63, 6.75], [2.28, 1.31, 8.64], [4.57, 7.91, 10.51], [2.28, 1.32, 13.84], [-0.0, 2.64, 15.73], [0.0, 0.0, 17.61], [-0.0, 2.64, 20.9], [2.28, 1.32, 22.79], [0.0, 0.0, 24.67], [2.28, 1.31, 27.97], [-0.01, 2.63, 29.84], [4.56, 7.9, 31.73], [-2.29, 6.59, 6.75], [-0.0, 5.27, 8.64], [6.85, 3.95, 10.51], [-0.0, 5.28, 13.84], [-2.28, 6.6, 15.73], [-2.28, 3.96, 17.61], [-2.28, 6.6, 20.9], [-0.0, 5.28, 22.79], [-2.28, 3.96, 24.67], [-0.01, 5.27, 27.98], [-2.3, 6.6, 29.84], [6.84, 3.95, 31.71], [4.57, 2.63, 6.75], [6.85, 1.31, 8.64], [-0.0, 7.91, 10.51], [6.85, 1.32, 13.84], [4.57, 2.64, 15.73], [4.57, -0.0, 17.61], [4.57, 2.64, 20.9], [6.85, 1.32, 22.79], [4.57, -0.0, 24.67], [6.84, 1.3, 27.98], [4.55, 2.63, 29.85], [-0.02, 7.9, 31.73], [2.28, 6.59, 6.75], [4.57, 5.27, 8.64], [2.28, 3.95, 10.51], [4.57, 5.28, 13.84], [2.28, 6.6, 15.73], [2.28, 3.96, 17.61], [2.28, 6.6, 20.9], [4.57, 5.28, 22.79], [2.28, 3.96, 24.67], [4.55, 5.27, 27.98], [2.27, 6.59, 29.86], [2.27, 3.95, 31.74], [2.19, 3.01, 57.25], [3.71, 3.89, 55.65], [2.19, 3.01, 54.05], [3.73, 3.89, 51.02], [2.2, 3.01, 49.42], [3.73, 3.89, 47.83], [2.2, 3.02, 44.65], [3.72, 3.9, 43.05], [2.2, 3.02, 41.45], [3.73, 3.91, 38.43], [2.21, 3.03, 36.83], [3.74, 3.91, 35.23], [5.24, 3.01, 57.25], [6.76, 3.89, 55.65], [5.24, 3.01, 54.05], [6.77, 3.89, 51.02], [5.25, 3.01, 49.42], [6.77, 3.89, 47.83], [5.24, 3.02, 44.65], [6.77, 3.9, 43.05], [5.24, 3.02, 41.45], [6.78, 3.91, 38.44], [5.26, 3.03, 36.84], [6.78, 3.91, 35.25], [-0.86, 3.01, 57.25], [0.67, 3.89, 55.65], [-0.86, 3.01, 54.05], [0.68, 3.89, 51.02], [-0.84, 3.01, 49.42], [0.68, 3.89, 47.83], [-0.85, 3.02, 44.65], [0.67, 3.9, 43.05], [-0.85, 3.02, 41.45], [0.69, 3.91, 38.43], [-0.84, 3.03, 36.84], [0.68, 3.91, 35.23], [3.71, 0.38, 57.25], [5.24, 1.25, 55.65], [3.71, 0.38, 54.05], [5.25, 1.26, 51.02], [3.73, 0.38, 49.42], [5.25, 1.26, 47.83], [3.72, 0.38, 44.65], [5.24, 1.26, 43.05], [3.72, 0.38, 41.45], [5.26, 1.27, 38.43], [3.73, 0.39, 36.82], [5.26, 1.28, 35.23], [6.76, 0.38, 57.25], [8.28, 1.25, 55.65], [6.76, 0.38, 54.05], [8.3, 1.26, 51.02], [6.77, 0.38, 49.42], [8.29, 1.26, 47.83], [6.77, 0.38, 44.65], [8.29, 1.26, 43.05], [6.77, 0.38, 41.45], [8.3, 1.27, 38.43], [6.78, 0.39, 36.83], [8.3, 1.28, 35.23], [0.67, 0.38, 57.25], [2.19, 1.25, 55.65], [0.67, 0.38, 54.05], [2.2, 1.26, 51.02], [0.68, 0.38, 49.42], [2.2, 1.26, 47.83], [0.67, 0.38, 44.65], [2.2, 1.26, 43.05], [0.67, 0.38, 41.45], [2.21, 1.27, 38.42], [0.69, 0.39, 36.82], [2.21, 1.27, 35.22], [0.67, 5.65, 57.25], [2.19, 6.53, 55.65], [0.67, 5.65, 54.05], [2.2, 6.53, 51.02], [0.68, 5.65, 49.42], [2.2, 6.53, 47.83], [0.67, 5.66, 44.65], [2.2, 6.54, 43.05], [0.67, 5.66, 41.45], [2.21, 6.55, 38.42], [0.69, 5.67, 36.82], [2.21, 6.55, 35.22], [3.71, 5.65, 57.25], [5.24, 6.53, 55.65], [3.71, 5.65, 54.05], [5.25, 6.53, 51.02], [3.73, 5.65, 49.42], [5.25, 6.53, 47.83], [3.72, 5.66, 44.65], [5.24, 6.54, 43.05], [3.72, 5.66, 41.45], [5.25, 6.55, 38.43], [3.73, 5.67, 36.83], [5.26, 6.54, 35.23], [-2.38, 5.65, 57.25], [-0.86, 6.53, 55.65], [-2.38, 5.65, 54.05], [-0.84, 6.53, 51.02], [-2.37, 5.65, 49.42], [-0.84, 6.53, 47.83], [-2.37, 5.66, 44.65], [-0.85, 6.54, 43.05], [-2.37, 5.66, 41.45], [-0.83, 6.55, 38.43], [-2.36, 5.67, 36.84], [-0.84, 6.54, 35.23]], "relaxed_positions_A": [[-0.0, 2.63, 6.75], [2.28, 1.31, 8.64], [4.57, 7.91, 10.51], [2.28, 1.32, 13.84], [0.0, 2.64, 15.73], [0.0, 0.0, 17.61], [0.0, 2.64, 20.9], [2.28, 1.32, 22.79], [0.0, 0.0, 24.67], [2.27, 1.32, 27.95], [-0.01, 2.63, 29.83], [4.57, 7.91, 31.72], [-2.29, 6.59, 6.75], [-0.0, 5.27, 8.64], [6.85, 3.95, 10.51], [0.0, 5.28, 13.84], [-2.28, 6.6, 15.73], [-2.28, 3.96, 17.61], [-2.28, 6.6, 20.9], [0.0, 5.28, 22.79], [-2.28, 3.96, 24.67], [-0.01, 5.28, 27.97], [-2.3, 6.6, 29.83], [6.85, 3.96, 31.68], [4.57, 2.63, 6.75], [6.85, 1.31, 8.64], [-0.0, 7.91, 10.51], [6.85, 1.32, 13.84], [4.57, 2.64, 15.73], [4.57, 0.0, 17.61], [4.57, 2.64, 20.9], [6.85, 1.32, 22.79], [4.57, 0.0, 24.67], [6.84, 1.31, 27.97], [4.55, 2.63, 29.83], [-0.02, 7.91, 31.72], [2.28, 6.59, 6.75], [4.57, 5.27, 8.64], [2.28, 3.95, 10.51], [4.57, 5.28, 13.84], [2.28, 6.6, 15.73], [2.28, 3.96, 17.61], [2.28, 6.6, 20.9], [4.57, 5.28, 22.79], [2.28, 3.96, 24.67], [4.55, 5.27, 27.97], [2.27, 6.59, 29.85], [2.27, 3.94, 31.72], [2.21, 3.03, 57.4], [3.73, 3.91, 55.81], [2.21, 3.03, 54.21], [3.74, 3.91, 51.17], [2.22, 3.03, 49.58], [3.74, 3.91, 47.98], [2.22, 3.03, 44.8], [3.74, 3.91, 43.21], [2.22, 3.03, 41.61], [3.73, 3.91, 38.43], [2.21, 3.03, 36.82], [3.74, 3.91, 35.24], [5.26, 3.03, 57.4], [6.78, 3.91, 55.81], [5.26, 3.03, 54.21], [6.79, 3.91, 51.17], [5.27, 3.03, 49.58], [6.79, 3.91, 47.98], [5.26, 3.03, 44.8], [6.79, 3.91, 43.21], [5.26, 3.03, 41.61], [6.78, 3.91, 38.45], [5.26, 3.03, 36.84], [6.78, 3.91, 35.26], [-0.84, 3.03, 57.4], [0.69, 3.91, 55.81], [-0.84, 3.03, 54.21], [0.7, 3.91, 51.17], [-0.83, 3.03, 49.58], [0.7, 3.91, 47.98], [-0.83, 3.03, 44.8], [0.69, 3.91, 43.21], [-0.83, 3.03, 41.61], [0.69, 3.91, 38.43], [-0.84, 3.03, 36.84], [0.68, 3.91, 35.23], [3.73, 0.39, 57.4], [5.26, 1.27, 55.81], [3.73, 0.39, 54.21], [5.27, 1.27, 51.17], [3.74, 0.39, 49.58], [5.27, 1.27, 47.98], [3.74, 0.4, 44.8], [5.26, 1.28, 43.21], [3.74, 0.4, 41.61], [5.25, 1.27, 38.43], [3.73, 0.39, 36.82], [5.26, 1.28, 35.24], [6.78, 0.39, 57.4], [8.3, 1.27, 55.81], [6.78, 0.39, 54.21], [8.31, 1.27, 51.17], [6.79, 0.39, 49.58], [8.31, 1.27, 47.98], [6.79, 0.4, 44.8], [8.31, 1.28, 43.21], [6.79, 0.4, 41.61], [8.3, 1.27, 38.43], [6.78, 0.39, 36.83], [8.3, 1.28, 35.23], [0.69, 0.39, 57.4], [2.21, 1.27, 55.81], [0.69, 0.39, 54.21], [2.22, 1.27, 51.17], [0.7, 0.39, 49.58], [2.22, 1.27, 47.98], [0.69, 0.4, 44.8], [2.22, 1.28, 43.21], [0.69, 0.4, 41.61], [2.21, 1.27, 38.42], [0.69, 0.39, 36.82], [2.21, 1.27, 35.22], [0.69, 5.67, 57.4], [2.21, 6.55, 55.81], [0.69, 5.67, 54.21], [2.22, 6.55, 51.17], [0.7, 5.67, 49.58], [2.22, 6.55, 47.98], [0.69, 5.67, 44.8], [2.22, 6.55, 43.21], [0.69, 5.67, 41.61], [2.21, 6.55, 38.43], [0.69, 5.67, 36.83], [2.21, 6.55, 35.22], [3.73, 5.67, 57.4], [5.26, 6.55, 55.81], [3.73, 5.67, 54.21], [5.27, 6.55, 51.17], [3.74, 5.67, 49.58], [5.27, 6.55, 47.98], [3.74, 5.67, 44.8], [5.26, 6.55, 43.21], [3.74, 5.67, 41.61], [5.25, 6.55, 38.43], [3.73, 5.67, 36.83], [5.26, 6.54, 35.23], [-2.36, 5.67, 57.4], [-0.84, 6.55, 55.81], [-2.36, 5.67, 54.21], [-0.82, 6.55, 51.17], [-2.35, 5.67, 49.58], [-0.82, 6.55, 47.98], [-2.35, 5.67, 44.8], [-0.83, 6.55, 43.21], [-2.35, 5.67, 41.61], [-0.83, 6.55, 38.43], [-2.36, 5.67, 36.84], [-0.84, 6.54, 35.23]], "largest_force_eV_per_A": 0.028}, "notes_on_the_results": {"warnings": ["In the slab of MoS₂, the elements' potentials have shifted from the bulk's by amounts that differ by 0.26 eV, and their mean places its edges.", "The comparison with measurements had no search of the whole zone, and took every spin–orbit shift from r²SCAN, so it doesn't test how the edges of PbI₂ are found here."]}, "run_times": ["structure search with the learned potential PET-MAD and D3 (156 atoms): 277 s on 16 vCPUs (AMD EPYC).", "r²SCAN+rVV10 potentials and edges of a bulk crystal in our DFT code, 2 runs (6 atoms): 5 s each on 16 vCPUs (AMD EPYC, Intel Xeon).", "HSE06 band edges of a bulk crystal in our DFT code, 2 runs (6 atoms): 6 to 16 s each on 16 vCPUs (AMD EPYC).", "r²SCAN+rVV10 relaxation of a slab in our DFT code, 3 runs (48 to 156 atoms): 29 to 252 s each on 16 vCPUs (AMD EPYC, Intel Xeon).", "r²SCAN+rVV10 single point of a slab in our DFT code (156 atoms): 304 s on 60 vCPUs (Intel Xeon).", "r²SCAN+rVV10 single point of a slab in our DFT code, 2 runs (48 to 108 atoms): 74 to 103 s each on 16 vCPUs (AMD EPYC, Intel Xeon).", "HSE06 band edges of PbI₂, at listed points and over the zone, in our DFT code (6 atoms): 19 s on 16 vCPUs (Intel Xeon).", "HSE06 band edges of PbI₂ over the zone, without and with spin–orbit coupling, each started from r²SCAN, in our DFT code (6 atoms): 486 s on 16 vCPUs (Intel Xeon).", "HSE06 band edges of MoS₂, at listed points and over the zone, in our DFT code (6 atoms): 10 s on 16 vCPUs (AMD EPYC)."]}